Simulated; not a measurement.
{"material": "amorphous Si₅₃Y₃₇Sc₁₀ oxynitride with 15% N", "family": "silicate, aluminate and oxynitride glasses", "design": {"Al": 0, "Mg": 0, "Sr": 0, "La": 0, "Y": 37, "Sc": 10, "Ta": 0, "Ti": 0, "nitrogen": 15}, "nominal_atomic_percent": {"Si": 20.06, "Y": 14.01, "Sc": 3.79, "O": 52.83, "N": 9.32}, "method": "One small cell of this glass, which a learned potential quenched from the melt. r²SCAN in the DFT code relaxed the atoms without spin, in a cell whose volume the potential had set, and HSE06 was run on the result. A gap lies between a cell's highest filled and lowest empty levels at Γ, so tail and defect states count. The formation energy is from the elements' crystals and O₂ and N₂ molecules, with no correction. The quench is many orders of magnitude faster than any real melt's, and the glass has no hydrogen or pores, so a deposited film may be denser or lighter. This composition may crystallise, unmix or lose nitrogen when it is really melted.", "check_against_measurements": "None of these values has been checked against measurements.", "atoms_in_the_cell": {"N": 8, "O": 43, "Sc": 3, "Si": 17, "Y": 11}, "shows_crystalline_order": false, "formation_energy_ev_per_atom": -3.008, "r2scan_gap_ev": 3.977, "hse06_gap_ev": 4.967, "relaxation": {"converged": true, "steps": 7, "energy_change_ev": -0.132, "largest_force_left_ev_per_angstrom": 0.045}, "structure_from_the_learned_potential": {"cubic_cell_side_angstrom": 10.256, "positions_angstrom": {"N": [[0.787, 3.999, 8.542], [3.301, 1.005, 2.155], [8.585, 10.246, 1.571], [10.055, 8.353, 3.529], [3.402, 3.604, 7.649], [9.666, 1.615, 9.582], [8.563, 5.17, 10.236], [2.092, 6.068, 7.028]], "O": [[6.819, 7.668, 6.534], [6.251, 6.692, 0.596], [4.993, 1.453, 7.198], [8.313, 5.048, 6.959], [1.208, 1.344, 7.665], [9.962, 8.518, 6.469], [0.233, 9.495, 9.896], [5.909, 1.038, 2.173], [0.814, 0.786, 1.715], [0.459, 2.523, 5.284], [1.912, 3.225, 2.298], [6.067, 0.43, 4.919], [2.828, 5.537, 9.663], [10.046, 5.838, 4.905], [2.05, 8.047, 1.103], [6.101, 3.772, 7.8], [6.487, 6.304, 4.064], [2.05, 7.012, 4.382], [8.455, 2.496, 4.16], [4.349, 9.007, 2.984], [3.614, 1.604, 5.07], [4.722, 4.935, 2.367], [4.262, 6.507, 5.693], [1.445, 9.898, 4.938], [7.404, 2.811, 0.308], [7.441, 8.946, 3.413], [2.578, 8.502, 8.9], [7.437, 4.487, 2.446], [5.774, 3.895, 4.45], [9.145, 0.257, 5.081], [4.22, 9.396, 6.107], [7.899, 7.337, 8.907], [2.041, 2.156, 10.115], [8.648, 7.512, 1.308], [8.659, 1.939, 6.927], [4.952, 9.533, 0.535], [5.194, 7.795, 8.491], [0.448, 6.968, 9.388], [9.679, 3.498, 1.596], [0.594, 5.856, 2.49], [2.563, 4.366, 4.839], [4.972, 2.156, 9.599], [7.248, 9.725, 8.377]], "Sc": [[2.242, 2.481, 6.288], [7.445, 0.807, 3.439], [3.539, 7.908, 7.276]], "Si": [[6.093, 4.983, 3.217], [2.742, 5.872, 5.455], [2.065, 1.849, 1.44], [1.323, 8.233, 9.896], [9.87, 0.505, 0.609], [6.742, 8.183, 8.071], [10.243, 9.266, 5.039], [7.789, 6.658, 0.178], [2.375, 4.81, 8.24], [9.228, 1.891, 5.435], [0.492, 6.769, 3.794], [0.882, 2.311, 8.958], [4.642, 0.019, 1.951], [4.747, 0.676, 5.824], [4.814, 2.804, 8.151], [8.189, 3.953, 1.116], [8.663, 8.717, 2.382]], "Y": [[6.327, 5.295, 6.153], [9.955, 6.362, 7.212], [9.424, 0.019, 7.873], [4.255, 7.299, 0.27], [2.137, 9.351, 2.984], [0.7, 5.156, 0.435], [8.235, 3.545, 8.485], [6.513, 0.829, 10.181], [0.114, 3.91, 3.592], [5.75, 8.293, 4.627], [3.916, 3.114, 3.385]]}}, "structure_relaxed_by_dft": {"cubic_cell_side_angstrom": 10.256, "positions_angstrom": {"N": [[0.77, 4.019, 8.55], [3.309, 0.989, 2.124], [8.61, 10.222, 1.575], [10.05, 8.345, 3.547], [3.36, 3.547, 7.637], [9.651, 1.607, 9.563], [8.537, 5.159, 10.236], [2.112, 6.053, 7.027]], "O": [[6.84, 7.689, 6.535], [6.247, 6.685, 0.632], [5.094, 1.465, 7.22], [8.317, 5.044, 6.98], [1.201, 1.356, 7.66], [10.066, 8.494, 6.474], [0.213, 9.479, 9.874], [5.91, 1.014, 2.167], [0.823, 0.777, 1.683], [0.438, 2.555, 5.31], [1.918, 3.203, 2.307], [6.097, 0.416, 4.919], [2.835, 5.53, 9.652], [10.042, 5.812, 4.924], [2.019, 8.034, 1.069], [6.067, 3.836, 7.835], [6.524, 6.331, 4.056], [2.03, 7.019, 4.399], [8.457, 2.447, 4.153], [4.342, 9.006, 2.989], [3.676, 1.626, 5.093], [4.727, 4.967, 2.383], [4.256, 6.557, 5.678], [1.459, 9.932, 4.897], [7.397, 2.79, 0.323], [7.444, 8.955, 3.408], [2.54, 8.495, 8.863], [7.429, 4.489, 2.447], [5.785, 3.935, 4.461], [9.176, 0.238, 5.184], [4.259, 9.419, 6.131], [7.871, 7.355, 8.927], [2.014, 2.192, 10.111], [8.644, 7.488, 1.326], [8.638, 1.95, 6.938], [4.964, 9.518, 0.533], [5.191, 7.759, 8.49], [0.418, 6.965, 9.366], [9.667, 3.489, 1.576], [0.592, 5.844, 2.51], [2.595, 4.372, 4.819], [4.929, 2.192, 9.618], [7.222, 9.736, 8.372]], "Sc": [[2.241, 2.449, 6.269], [7.428, 0.788, 3.411], [3.538, 7.928, 7.279]], "Si": [[6.099, 5.014, 3.228], [2.757, 5.877, 5.45], [2.071, 1.843, 1.423], [1.303, 8.223, 9.868], [9.865, 0.494, 0.587], [6.737, 8.188, 8.072], [0.024, 9.266, 5.051], [7.779, 6.655, 0.18], [2.372, 4.797, 8.242], [9.226, 1.892, 5.449], [0.481, 6.756, 3.818], [0.862, 2.328, 8.948], [4.642, 10.25, 1.944], [4.797, 0.694, 5.846], [4.808, 2.819, 8.156], [8.171, 3.945, 1.122], [8.673, 8.702, 2.384]], "Y": [[6.353, 5.321, 6.165], [9.989, 6.328, 7.218], [9.408, 0.023, 7.835], [4.262, 7.266, 0.269], [2.125, 9.35, 2.942], [0.672, 5.173, 0.423], [8.2, 3.546, 8.495], [6.455, 0.844, 10.143], [0.099, 3.897, 3.572], [5.746, 8.288, 4.638], [3.933, 3.156, 3.381]]}}, "run_times": ["a learned potential's quench at 7 K/ps in LAMMPS, 4 melts to a run, 4 runs (399 atoms): 4,405 to 4,557 s each on 4 vCPUs (AMD EPYC).", "a learned potential's quench of 6 small cells in LAMMPS (82 atoms): 263 s on 4 vCPUs (AMD EPYC).", "r²SCAN relaxation, 6 runs (79 to 82 atoms): 27 to 159 s each on 16 vCPUs (AMD EPYC).", "r²SCAN single point, 6 runs (79 to 82 atoms): 6 to 16 s each on 16 vCPUs (AMD EPYC, Intel Xeon).", "HSE06 single point, 6 runs (79 to 82 atoms): 13 to 26 s each on 16 vCPUs (AMD EPYC)."]}